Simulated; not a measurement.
{"formula": "Mg2Ir2B", "space_group": "Immm", "property": "Bader charges", "method": {"name": "r²SCAN, with Bader's analysis of the density", "program": "our DFT code", "known_error": "In our tests on over 100 crystals, our DFT code's and VASP's mean charges of an element differed by 0.01 e in the median, and by about 0.3 e at most, in perchlorates, where our DFT code's match a calculation with all the electrons."}, "notes": ["A Bader charge is not an oxidation state: in a salt it's usually smaller, and in an alloy it also counts how the atoms share the space.", "Our own script averages the atoms' charges, and gives any maximum of the density on a bond between two like atoms of a non-metal or metalloid to those atoms.", "Electrons between the atoms, as in an electride, count as an atom's unless the density has a maximum there.", "The values leave out spin–orbit coupling."], "values": {"mean_charges_e": {"Mg": 1.6, "Ir": -1.65, "B": 0.11}, "mean_basin_volumes_Å3": {"Mg": 5.8, "Ir": 26.2, "B": 8.3}}, "structure": {"cell": {"a": 3.031, "b": 5.624, "c": 8.479}, "sites": [["Mg", "4i", 0, 0, 0.2843], ["Ir", "4g", 0, 0.2511, 0], ["B", "2b", 0, 0.5, 0.5]], "relaxed_in": "r²SCAN", "starting_structure": "a guess, made by putting other elements into another crystal's structure, and relaxing or resizing it with learned potentials"}, "ground_state": {"method": "r²SCAN", "program": "our DFT code", "energy_above_hull_meV_per_atom": 0, "magnetic_order": "none"}, "run_times": {"this_property": ["Our DFT code, r²SCAN single point with Bader charges (5 atoms, 1,296 k-points): 20 s on 4 vCPUs (AMD EPYC)."]}}